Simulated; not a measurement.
{"formula": "AcCuZnP2", "space_group": "P3m1", "property": "band gap", "method": {"name": "HSE06, without phonons or spin–orbit coupling, but for the values that name the coupling", "program": "dft", "known_error": "In our tests on 80 compounds of Cu or Ag, HSE06 missed the measured gap by 0.35 eV on average, and was usually too narrow."}, "notes": ["The change that spin–orbit coupling makes to the gap is from HSE06 made self-consistent with it."], "values": {"band_gap_eV": 0.6, "gap_type": "indirect", "valence_top_at": "Γ", "conduction_bottom_at": "L", "least_direct_gap_eV": 1.28, "least_direct_gap_at": "Γ", "band_gap_with_spin_orbit_eV": 0.59, "least_direct_gap_with_spin_orbit_eV": 1.26}, "structure": {"cell": {"a": 4.126, "c": 6.971}, "sites": [["Ac", "1a", 0, 0, 0], ["Cu", "1b", "1/3", "2/3", 0.3511], ["Zn", "1c", "2/3", "1/3", 0.6054], ["P", "1b", "1/3", "2/3", 0.708], ["P", "1c", "2/3", "1/3", 0.2634]], "relaxed_in": "r²SCAN", "starting_structure": "a guess, made by putting other elements into another crystal's structure, and relaxing or resizing it with learned potentials"}, "ground_state": {"method": "r²SCAN", "program": "dft", "energy_above_hull_meV_per_atom": 15, "band_gap_eV": 0.29, "band_gap_with_spin_orbit_eV": 0.29, "magnetic_order": "none"}, "run_times": {"this_property": ["HSE06 single point with band energies, 2 runs (5 atoms): 5 s (48 k-points, bands at 1 k-point) and 41 s (196 k-points, bands at 3 k-points) on 16 vCPUs.", "HSE06+SOC single point with band energies (5 atoms, 48 k-points, bands at 1 k-point): 3.0 min on 16 vCPUs (Intel Xeon).", "Together these used 60 vCPU-minutes."]}}